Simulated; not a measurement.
{"material": "R-3m TlErS₂(0001) on I-42d MgSiAs₂(110)", "family": "junctions of semiconductors and insulators", "design": {"substrate": "MgSiAs2", "film": "TlErS2", "fit": 1}, "method": "One abrupt interface between two stoichiometric slabs in vacuum, at 0 K, with the film strained to the substrate. Indices are on the axes of each space group's standard setting. Each crystal was relaxed beforehand in r²SCAN+rVV10 in VASP. The learned potential PET-MAD ranked its faces and endings, and with D3 chose the arrangement, and but for magnetic metals and some other magnets set the film's thinning and inner displacements and each slab's far face, which DFT holds as they are. r²SCAN+rVV10 in our DFT code (PAW, 480 eV, dipole correction) relaxed up to 6 Å on each side of the interface, and the same atoms of each slab alone, for up to three pairs of endings. The values are those of the pair with the highest work of separation less the cost of its two cuts, which is the potential's less what the bare slabs gain in DFT. Band edges are those of the unstrained bulk crystals in HSE06, plus any spin–orbit shift from r²SCAN in VASP, lined up by the atoms' potentials in each slab's middle, and followed to the interface along any field there.", "check_against_measurements": {"summary": "The valence offsets were compared with published measurements on 103 pairs, whatever face was measured, and the conduction offsets on 40, many of them derived from measured gaps. They were 0.91 and 0.93 eV off (root mean square). Half of the valence offsets were within 0.38 eV, but 19 missed by over 1 eV, and the worst by 3.9 eV. Sorted afterwards, those with a face that is said to be made neutral by a partly filled plane, or with a warning of a field, did no better than predicting no change, and those with a gap of over 6 eV were about 1.2 eV off. The work and the dipole are unchecked. About a fifth of the library was added after this comparison: most of its magnets, ordered alloys and semimetals, every crystal of over 24 atoms, and those with Pr, Nd or a noble gas.", "properties": {"valence offset": {"bar": "missed, with a mean error in a change of 0.92 eV, against a bar of 0.35 and 1.76 for predicting no change", "least_change_taken_as_resolved": "0.95 eV"}, "conduction offset": {"bar": "missed, with a mean error in a change of 0.70 eV, against a bar of 0.35 and 1.42 for predicting no change", "least_change_taken_as_resolved": "0.95 eV"}}}, "known_limit": "Where our DFT code holds a lanthanide's 4f shell in the core, it uses pslibrary's PAW files with an added f projector. That projector was set by agreement with VASP, so a repeat in VASP isn't wholly independent. Our DFT code often warns that a k-mesh, which is shifted off Γ, lacks the crystal's symmetry. For 107 bulk crystals with that warning, the HSE06 gaps were within 0.1 eV of VASP's. Its effect on the slabs is untested.", "warnings": ["The 4f electrons of Er are held in the core, as for a trivalent atom, by pslibrary's PAW files with an added f projector that was set by agreement with VASP.", "Nothing tests how far the two crystals would react in time, or whether this interface could be grown. Other faces, endings or oxygen contents can give very different values."], "caution": "Some of these results are doubtful; see the notes after them.", "substrate": {"formula": "MgSiAs2", "space_group": "I-42d", "lattice_lengths_A": [5.901, 5.901, 10.67], "face": "(110)", "cells_in_the_ending": 1, "outer_planes_before_relaxing": "MgSiAs, As at 0.3 Å, MgSiAs at 2.2 Å, As at 2.4 Å", "on_the_relaxed_bare_face": "each element's outermost atom lies at a depth of 0.0 Å for As, 0.8 Å for Mg and 0.9 Å for Si", "hse06_gap_eV": 1.76, "r2scan_rvv10_gap_without_spin_orbit_coupling_eV": 1.47, "spin_orbit_coupling_included": true, "bare_ionisation_energy_eV": 5.51, "bare_electron_affinity_eV": 3.75}, "film": {"formula": "TlErS2", "space_group": "R-3m", "lattice_lengths_A": [3.945, 3.945, 22.409], "face": "(0001)", "cells_in_the_ending": 2, "outer_planes_before_relaxing": "Tl, S₂ at 2.3 Å", "on_the_relaxed_bare_face": "each element's outermost atom lies at a depth of 0.0 Å for Tl, 1.9 Å for S and 3.4 Å for Er", "note": "The lattice lengths are the unstrained crystal's, and the bare levels the strained film's.", "hse06_gap_eV": 1.81, "r2scan_rvv10_gap_without_spin_orbit_coupling_eV": 1.59, "spin_orbit_coupling_included": true, "bare_ionisation_energy_eV": 4.14, "bare_electron_affinity_eV": 2.33}, "fit": "10 cells of TlErS₂(0001) on 3 of MgSiAs₂(110), with [1-540] along [001], in 133.6 Å² and 252 atoms; the film is strained by +3.6% and −4.3% in the plane and +0.6% along its normal", "values": {"valence_offset_eV": 1.01, "conduction_offset_eV": 1.06, "work_of_separation_J_per_m2": 0.24, "shortest_distance_across_A": 2.99, "interface_dipole_eV": -0.36, "alignment": "staggered (type II), with the lower conduction edge in MgSiAs₂ and the higher valence edge in TlErS₂"}, "standard_errors": {}, "definitions": {"valence_offset_eV": "The film's valence edge less the substrate's.", "conduction_offset_eV": "The film's conduction edge less the substrate's.", "work_of_separation_J_per_m2": "The energy to part the interface into two relaxed slabs, with the film still strained.", "shortest_distance_across_A": "The shortest distance between an atom of the substrate and one of the film.", "interface_dipole_eV": "How far joining raises the film's levels against the substrate's, from where a common vacuum level puts them."}, "search": ["the learned potential PET-MAD, with D3's dispersion, relaxed 32 placings, and has a work of separation of 0.22 J/m² for this one", "MgSiAs₂ ends, before relaxing and in one cell of its face, in MgSiAs, As at 0.3 Å, MgSiAs at 2.2 Å, As at 2.4 Å", "TlErS₂(0001) is made neutral by a partly filled outer plane, and ends, before relaxing and in 2 cells of its face, in Tl, S₂ at 2.3 Å", "the potential has no spin, and was given Y in place of Er"], "other_endings": [], "bonding": "shortest distance across 2.99 Å (Tl–Si, the film's atom first); contacts within 1.17 times their covalent radii and 0.7 Å of both atoms' shortest: Tl–Si 0.7 per nm² at 2.99 Å, Tl–As 0.7 per nm² at 3.05 Å, Tl–Mg 0.7 per nm² at 3.31 Å", "structure": {"cell_A": [[-8.404, 6.573, 0.0], [-3.509, -13.147, 0.0], [0.0, 0.0, 60.48]], "symbols": "As Mg Si As As Mg Si As As Mg Si As As Mg Si As As Mg Si As As Mg Si As As Mg Si As As Mg Si As As Mg Si As As Mg Si As As Mg Si As As Mg Si As As Mg Si As As Mg Si As As Mg Si As As Mg Si As As Mg Si As As Mg Si As As Mg Si As As Mg Si As As Mg Si As As Mg Si As As Mg Si As As Mg Si As As Mg Si As As Mg Si As As Mg Si As As Mg Si As As Mg Si As As Mg Si As As Mg Si As As Mg Si As As Mg Si As Tl S S Er Er S S Tl Tl S S Er Er S S Tl Tl S S Er Er S S Tl Tl S S Er Er S S Tl Tl S S Er Er S S Tl Tl S S Er Er S S Tl Tl S S Er Er S S Tl Tl S S Er Er S S Tl Tl S S Er Er S S Tl Tl S S Er Er S S Tl Tl S S Er Er S S Tl Tl S S Er Er S S Tl Tl S S Er Er S S Tl Tl S S Er Er S S Tl Tl S S Er Er S S Tl", "substrate_atoms": 132, "positions_from_the_learned_potential_A": [[-2.75, -5.95, 7.46], [-2.3, -3.51, 8.24], [-4.64, -6.7, 8.34], [-8.3, 4.17, 7.89], [-7.76, 0.91, 9.79], [-1.82, -6.57, 9.88], [-7.57, 3.27, 9.95], [-3.7, -2.57, 10.19], [-8.7, 3.98, 11.91], [-5.16, -6.58, 12.07], [-2.55, -3.29, 12.09], [-2.71, -5.64, 12.2], [-3.53, -2.35, 14.0], [-5.96, -3.29, 14.15], [-1.75, -6.57, 14.15], [-7.92, 0.7, 14.3], [-2.9, -5.87, 16.09], [-2.57, -3.29, 16.24], [-5.14, -6.57, 16.24], [-8.55, 4.23, 16.39], [-7.73, 0.94, 18.18], [-3.39, -0.0, 18.33], [-5.96, -3.29, 18.33], [-3.71, -2.58, 18.48], [-8.73, 3.99, 20.26], [-5.14, -6.57, 20.41], [-2.57, -3.29, 20.41], [-2.71, -5.63, 20.56], [-3.53, -2.35, 22.35], [-5.96, -3.29, 22.5], [-1.75, -6.57, 22.5], [-7.92, 0.7, 22.65], [-2.89, -5.87, 24.47], [-2.62, -3.26, 24.61], [-5.14, -6.56, 24.57], [-8.56, 4.18, 24.72], [-7.72, 0.9, 26.51], [-3.43, 0.09, 26.83], [-5.98, -3.28, 26.72], [-3.73, -2.53, 26.92], [-8.68, 3.77, 28.65], [-4.88, -6.77, 28.45], [-2.41, -3.75, 28.38], [-2.6, -5.82, 29.23], [-4.38, 0.63, 7.46], [-3.93, 3.06, 8.24], [-6.28, -0.13, 8.34], [-5.04, -8.98, 7.89], [-4.5, -12.24, 9.79], [-3.45, 0.01, 9.88], [-4.3, -9.88, 9.95], [-5.34, 4.01, 10.19], [-5.44, -9.17, 11.91], [-6.79, -0.01, 12.07], [-7.69, -9.86, 12.09], [-4.34, 0.93, 12.2], [-8.67, -8.92, 14.0], [-7.59, 3.29, 14.15], [-3.39, -0.0, 14.15], [-1.14, 0.7, 14.3], [-4.53, 0.7, 16.09], [-4.2, 3.29, 16.24], [-6.77, -0.0, 16.24], [-5.28, -8.92, 16.39], [-4.47, -12.21, 18.18], [-8.53, -6.57, 18.33], [-7.59, 3.29, 18.33], [-5.35, 3.99, 18.48], [-5.47, -9.16, 20.26], [-6.77, -0.0, 20.41], [-4.2, 3.29, 20.41], [-4.34, 0.94, 20.56], [-8.67, -8.92, 22.35], [-7.59, 3.29, 22.5], [-3.39, -0.0, 22.5], [-1.14, 0.7, 22.65], [-4.51, 0.69, 24.48], [-4.22, 3.29, 24.58], [-6.76, -0.02, 24.56], [-5.3, -8.91, 24.69], [-4.48, -12.23, 26.44], [-8.57, -6.49, 26.78], [-7.57, 3.24, 26.65], [-5.33, 4.04, 26.87], [-5.3, -9.39, 28.57], [-6.54, -0.1, 28.58], [-3.93, 2.81, 28.25], [-4.23, 0.86, 29.29], [-9.52, -5.95, 7.46], [-9.07, -3.51, 8.24], [-11.42, -6.7, 8.34], [-6.67, -2.41, 7.89], [-6.13, -5.66, 9.79], [-8.59, -6.57, 9.88], [-5.94, -3.3, 9.95], [-10.48, -2.57, 10.19], [-7.07, -2.6, 11.91], [-0.02, -0.01, 12.07], [-9.32, -3.29, 12.09], [-9.48, -5.64, 12.2], [-10.3, -2.35, 14.0], [-4.33, -9.86, 14.15], [-8.53, -6.57, 14.15], [-6.28, -5.87, 14.3], [-9.67, -5.87, 16.09], [-9.34, -3.29, 16.24], [0.0, 0.0, 16.24], [-6.91, -2.35, 16.39], [-6.1, -5.63, 18.18], [-10.16, -0.0, 18.33], [-4.33, -9.86, 18.33], [-10.49, -2.58, 18.48], [-7.1, -2.58, 20.26], [0.0, 0.0, 20.41], [-9.34, -3.29, 20.41], [-9.49, -5.63, 20.56], [-10.3, -2.35, 22.35], [-4.33, -9.86, 22.5], [-8.53, -6.57, 22.5], [-6.28, -5.87, 22.65], [-9.67, -5.9, 24.46], [-9.31, -3.3, 24.55], [-8.4, 6.52, 24.54], [-6.89, -2.37, 24.75], [-6.13, -5.63, 26.5], [-1.78, -6.48, 26.79], [-4.25, -9.9, 26.54], [-10.44, -2.54, 26.8], [-7.07, -2.71, 28.76], [-11.64, -6.77, 28.4], [-9.17, -3.69, 28.34], [-9.39, -5.76, 29.21], [-6.82, -2.43, 53.02], [-6.74, -4.54, 51.09], [-8.89, -1.29, 51.15], [-6.89, -0.2, 49.61], [-8.79, -3.51, 49.58], [-6.78, -2.42, 48.06], [-8.95, 0.82, 48.08], [-8.8, -1.43, 45.82], [-6.63, -4.72, 45.82], [-8.73, -3.59, 43.56], [-6.83, -0.31, 43.56], [-8.89, 0.76, 42.07], [-6.72, -2.52, 42.07], [-8.79, -1.46, 40.59], [-6.62, -4.74, 40.59], [-6.81, -0.33, 38.3], [-8.71, -3.62, 38.3], [-6.69, -2.57, 36.11], [-8.89, 0.68, 36.06], [-6.57, -4.8, 34.64], [-8.7, -1.53, 34.46], [-6.72, -0.45, 33.04], [-8.56, -3.81, 32.96], [-6.44, -5.12, 30.97], [-6.54, -9.0, 53.02], [-2.95, 2.03, 51.09], [-8.61, -7.87, 51.15], [-6.61, -6.77, 49.61], [-5.0, 3.06, 49.58], [-6.5, -8.99, 48.06], [-8.67, -5.75, 48.08], [-8.52, -8.0, 45.82], [-2.84, 1.86, 45.82], [-4.94, 2.98, 43.56], [-6.56, -6.88, 43.56], [-8.62, -5.81, 42.07], [-6.45, -9.1, 42.07], [-8.51, -8.03, 40.59], [-2.83, 1.83, 40.59], [-6.54, -6.91, 38.3], [-4.92, 2.95, 38.3], [-6.37, -9.18, 36.17], [-8.59, -5.83, 36.15], [-2.75, 1.73, 34.64], [-8.49, -8.1, 34.7], [-6.46, -7.06, 33.21], [-4.83, 2.8, 33.22], [-6.5, -9.26, 31.38], [-2.76, -2.43, 53.02], [-2.67, -4.54, 51.09], [-4.82, -1.29, 51.15], [-2.83, -0.2, 49.61], [-4.72, -3.51, 49.58], [-2.72, -2.42, 48.06], [-4.88, 0.82, 48.08], [-4.73, -1.43, 45.82], [-2.56, -4.72, 45.82], [-4.66, -3.59, 43.56], [-2.77, -0.31, 43.56], [-4.83, 0.76, 42.07], [-2.66, -2.52, 42.07], [-4.72, -1.46, 40.59], [-2.55, -4.74, 40.59], [-2.75, -0.33, 38.3], [-4.64, -3.62, 38.3], [-2.64, -2.61, 36.06], [-4.8, 0.69, 36.12], [-2.49, -4.82, 34.5], [-4.72, -1.5, 34.5], [-2.65, -0.45, 33.08], [-4.59, -3.78, 33.0], [-2.77, -2.46, 31.17], [-2.48, -9.0, 53.02], [-10.8, -4.54, 51.09], [-4.55, -7.87, 51.15], [-2.55, -6.77, 49.61], [-4.45, -10.09, 49.58], [-2.44, -8.99, 48.06], [-4.6, -5.75, 48.08], [-4.46, -8.0, 45.82], [-10.69, -4.72, 45.82], [-4.38, -10.17, 43.56], [-2.49, -6.88, 43.56], [-4.55, -5.81, 42.07], [-10.79, -2.52, 42.07], [-4.44, -8.03, 40.59], [-10.68, -4.74, 40.59], [-2.47, -6.91, 38.3], [-4.37, -10.19, 38.3], [-10.68, -2.62, 36.08], [-4.48, -5.85, 36.11], [-10.6, -4.83, 34.51], [-4.34, -8.11, 34.63], [-2.41, -7.08, 33.05], [-4.29, -10.3, 33.05], [-10.67, -2.57, 31.1], [-7.1, 4.15, 53.02], [-7.02, 2.03, 51.09], [-0.76, -1.29, 51.15], [-10.68, -6.77, 49.61], [-9.06, 3.06, 49.58], [-7.06, 4.16, 48.06], [-4.33, -12.33, 48.08], [-0.67, -1.43, 45.82], [-6.91, 1.86, 45.82], [-9.0, 2.98, 43.56], [-10.62, -6.88, 43.56], [-4.28, -12.38, 42.07], [-7.0, 4.05, 42.07], [-0.66, -1.46, 40.59], [-6.89, 1.83, 40.59], [-10.6, -6.91, 38.3], [-8.98, 2.95, 38.3], [-7.0, 3.94, 36.15], [-4.19, -12.44, 36.1], [-6.89, 1.71, 34.55], [-0.61, -1.53, 34.56], [-10.47, -7.09, 33.11], [-8.92, 2.87, 32.96], [-6.67, 3.92, 31.17]], "relaxed_positions_A": [[-2.75, -5.95, 7.46], [-2.3, -3.51, 8.24], [-4.64, -6.7, 8.34], [-8.3, 4.17, 7.89], [-7.76, 0.91, 9.79], [-1.82, -6.57, 9.88], [-7.57, 3.27, 9.95], [-3.7, -2.57, 10.19], [-8.7, 3.98, 11.91], [-5.16, -6.58, 12.07], [-2.55, -3.29, 12.09], [-2.71, -5.64, 12.2], [-3.53, -2.35, 14.0], [-5.96, -3.29, 14.15], [-1.75, -6.57, 14.15], [-7.92, 0.7, 14.3], [-2.9, -5.87, 16.09], [-2.57, -3.29, 16.24], [-5.14, -6.57, 16.24], [-8.55, 4.23, 16.39], [-7.73, 0.94, 18.18], [-3.39, 0.0, 18.33], [-5.96, -3.29, 18.33], [-3.71, -2.58, 18.48], [-8.73, 3.99, 20.26], [-5.14, -6.57, 20.41], [-2.57, -3.29, 20.41], [-2.71, -5.63, 20.56], [-3.53, -2.35, 22.35], [-5.96, -3.29, 22.5], [-1.75, -6.57, 22.5], [-7.92, 0.7, 22.65], [-2.89, -5.87, 24.47], [-2.63, -3.25, 24.64], [-5.14, -6.56, 24.58], [-8.55, 4.17, 24.73], [-7.71, 0.91, 26.53], [-3.44, 0.09, 26.82], [-6.0, -3.28, 26.75], [-3.76, -2.53, 26.96], [-8.69, 3.82, 28.68], [-4.86, -6.76, 28.48], [-2.43, -3.7, 28.49], [-2.55, -5.82, 29.24], [-4.38, 0.63, 7.46], [-3.93, 3.06, 8.24], [-6.28, -0.13, 8.34], [-5.04, -8.98, 7.89], [-4.5, -12.24, 9.79], [-3.45, 0.01, 9.88], [-4.3, -9.88, 9.95], [-5.34, 4.01, 10.19], [-5.44, -9.17, 11.91], [-6.79, -0.01, 12.07], [-7.69, -9.86, 12.09], [-4.34, 0.93, 12.2], [-8.67, -8.92, 14.0], [-7.59, 3.29, 14.15], [-3.39, 0.0, 14.15], [-1.14, 0.7, 14.3], [-4.53, 0.7, 16.09], [-4.2, 3.29, 16.24], [-6.77, 0.0, 16.24], [-5.28, -8.92, 16.39], [-4.47, -12.21, 18.18], [-8.53, -6.57, 18.33], [-7.59, 3.29, 18.33], [-5.35, 3.99, 18.48], [-5.47, -9.16, 20.26], [-6.77, 0.0, 20.41], [-4.2, 3.29, 20.41], [-4.34, 0.94, 20.56], [-8.67, -8.92, 22.35], [-7.59, 3.29, 22.5], [-3.39, 0.0, 22.5], [-1.14, 0.7, 22.65], [-4.52, 0.69, 24.47], [-4.22, 3.3, 24.6], [-6.77, -0.02, 24.58], [-5.3, -8.91, 24.68], [-4.48, -12.23, 26.44], [-8.57, -6.49, 26.8], [-7.58, 3.25, 26.69], [-5.34, 4.03, 26.9], [-5.27, -9.41, 28.59], [-6.57, -0.09, 28.65], [-3.94, 2.83, 28.31], [-4.21, 0.84, 29.3], [-9.52, -5.95, 7.46], [-9.07, -3.51, 8.24], [-11.42, -6.7, 8.34], [-6.67, -2.41, 7.89], [-6.13, -5.66, 9.79], [-8.59, -6.57, 9.88], [-5.94, -3.3, 9.95], [-10.48, -2.57, 10.19], [-7.07, -2.6, 11.91], [-0.02, -0.01, 12.07], [-9.32, -3.29, 12.09], [-9.48, -5.64, 12.2], [-10.3, -2.35, 14.0], [-4.33, -9.86, 14.15], [-8.53, -6.57, 14.15], [-6.28, -5.87, 14.3], [-9.67, -5.87, 16.09], [-9.34, -3.29, 16.24], [0.0, 0.0, 16.24], [-6.91, -2.35, 16.39], [-6.1, -5.63, 18.18], [-10.16, 0.0, 18.33], [-4.33, -9.86, 18.33], [-10.49, -2.58, 18.48], [-7.1, -2.58, 20.26], [0.0, 0.0, 20.41], [-9.34, -3.29, 20.41], [-9.49, -5.63, 20.56], [-10.3, -2.35, 22.35], [-4.33, -9.86, 22.5], [-8.53, -6.57, 22.5], [-6.28, -5.87, 22.65], [-9.67, -5.91, 24.46], [-9.31, -3.3, 24.56], [-8.4, 6.51, 24.55], [-6.88, -2.36, 24.76], [-6.12, -5.63, 26.52], [-1.78, -6.48, 26.8], [-4.27, -9.9, 26.54], [-10.46, -2.54, 26.81], [-7.09, -2.72, 28.78], [-11.73, -6.69, 28.5], [-9.21, -3.7, 28.39], [-9.4, -5.77, 29.23], [-6.83, -2.41, 52.97], [-6.74, -4.53, 51.04], [-8.89, -1.28, 51.1], [-6.89, -0.19, 49.56], [-8.79, -3.5, 49.53], [-6.79, -2.4, 48.01], [-8.95, 0.83, 48.03], [-8.8, -1.42, 45.77], [-6.63, -4.7, 45.77], [-8.73, -3.58, 43.51], [-6.84, -0.29, 43.51], [-8.9, 0.77, 42.02], [-6.73, -2.51, 42.02], [-8.79, -1.45, 40.53], [-6.62, -4.73, 40.53], [-6.82, -0.32, 38.25], [-8.71, -3.61, 38.25], [-6.68, -2.57, 36.02], [-8.88, 0.68, 35.97], [-6.58, -4.8, 34.61], [-8.7, -1.53, 34.43], [-6.72, -0.46, 33.01], [-8.57, -3.8, 32.96], [-6.38, -5.13, 30.93], [-6.55, -8.99, 52.97], [-2.96, 2.05, 51.04], [-8.62, -7.85, 51.1], [-6.62, -6.76, 49.56], [-5.01, 3.07, 49.53], [-6.51, -8.98, 48.01], [-8.67, -5.74, 48.03], [-8.53, -7.99, 45.77], [-2.85, 1.87, 45.77], [-4.94, 2.99, 43.51], [-6.56, -6.87, 43.51], [-8.62, -5.8, 42.02], [-6.45, -9.09, 42.02], [-8.51, -8.02, 40.53], [-2.83, 1.84, 40.53], [-6.54, -6.89, 38.25], [-4.92, 2.97, 38.25], [-6.37, -9.19, 36.06], [-8.59, -5.84, 36.05], [-2.75, 1.73, 34.58], [-8.5, -8.11, 34.64], [-6.47, -7.06, 33.2], [-4.83, 2.79, 33.2], [-6.53, -9.23, 31.36], [-2.76, -2.41, 52.97], [-2.68, -4.53, 51.04], [-4.83, -1.28, 51.1], [-2.83, -0.19, 49.56], [-4.73, -3.5, 49.53], [-2.72, -2.4, 48.01], [-4.89, 0.83, 48.03], [-4.74, -1.42, 45.77], [-2.57, -4.7, 45.77], [-4.67, -3.58, 43.51], [-2.77, -0.29, 43.51], [-4.84, 0.77, 42.02], [-2.66, -2.51, 42.02], [-4.73, -1.45, 40.53], [-2.56, -4.73, 40.53], [-2.75, -0.32, 38.25], [-4.65, -3.61, 38.25], [-2.63, -2.61, 35.97], [-4.79, 0.68, 36.02], [-2.49, -4.82, 34.46], [-4.73, -1.49, 34.46], [-2.65, -0.46, 33.04], [-4.59, -3.78, 32.98], [-2.8, -2.46, 31.18], [-2.49, -8.99, 52.97], [-10.81, -4.53, 51.04], [-4.55, -7.85, 51.1], [-2.55, -6.76, 49.56], [-4.45, -10.08, 49.53], [-2.45, -8.98, 48.01], [-4.61, -5.74, 48.03], [-4.46, -7.99, 45.77], [-10.7, -4.7, 45.77], [-4.39, -10.15, 43.51], [-2.5, -6.87, 43.51], [-4.56, -5.8, 42.02], [-10.79, -2.51, 42.02], [-4.45, -8.02, 40.53], [-10.68, -4.73, 40.53], [-2.48, -6.89, 38.25], [-4.37, -10.18, 38.25], [-10.69, -2.63, 35.99], [-4.48, -5.85, 36.01], [-10.61, -4.83, 34.46], [-4.34, -8.11, 34.57], [-2.4, -7.07, 33.04], [-4.3, -10.3, 32.99], [-10.58, -2.53, 31.09], [-7.1, 4.16, 52.97], [-7.02, 2.05, 51.04], [-0.77, -1.28, 51.1], [-10.68, -6.76, 49.56], [-9.07, 3.07, 49.53], [-7.06, 4.17, 48.01], [-4.33, -12.31, 48.03], [-0.68, -1.42, 45.77], [-6.91, 1.87, 45.77], [-9.01, 2.99, 43.51], [-10.62, -6.87, 43.51], [-4.28, -12.37, 42.02], [-7.01, 4.06, 42.02], [-0.66, -1.45, 40.53], [-6.9, 1.84, 40.53], [-10.6, -6.89, 38.25], [-8.99, 2.97, 38.25], [-6.99, 3.94, 36.05], [-4.2, -12.45, 35.99], [-6.89, 1.7, 34.51], [-0.6, -1.54, 34.51], [-10.47, -7.09, 33.09], [-8.92, 2.86, 32.94], [-6.65, 3.92, 31.14]], "largest_force_eV_per_A": 0.075}, "notes_on_the_results": {"warnings": ["TlErS₂'s bare levels, and so the dipole, are those of its partly filled plane, and may be far from a real surface's. So may the line-up, where the crystals hardly bond.", "The joined cell has rearranged, moving an atom of Tl in TlErS₂ by 2.7 Å, and another search could end elsewhere."]}, "run_times": ["structure search with the learned potential PET-MAD and D3 (252 atoms): 504 s on 16 vCPUs (AMD EPYC).", "r²SCAN+rVV10 potentials and edges of a bulk crystal in our DFT code, 2 runs (4 to 8 atoms): 5 to 14 s each on 16 vCPUs (AMD EPYC, Intel Xeon).", "HSE06 band edges of a bulk crystal in our DFT code (8 atoms): 16 s on 16 vCPUs (AMD EPYC).", "HSE06 band edges of a bulk crystal in our DFT code (4 atoms): 23 s on 16 vCPUs (AMD EPYC).", "r²SCAN+rVV10 relaxation of a slab in our DFT code, 3 runs (120 to 252 atoms): 136 to 1,245 s each on 16 vCPUs (AMD EPYC, Intel Xeon).", "r²SCAN+rVV10 single point of a slab in our DFT code, 3 runs (120 to 252 atoms): 46 to 352 s each on 16 vCPUs (AMD EPYC, Intel Xeon)."]}